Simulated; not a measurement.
{"property": "segregation of a dopant, solute or vacancy to a planar fault", "host": "AlN", "host_structure": "wurtzite", "fault": "I1 stacking fault on (0 0 0 1)", "guest": "P on a site of N, neutral", "series": ["Guests on sites of N at the I1 stacking fault on (0 0 0 1) in wurtzite AlN"], "definition": "A segregation energy is that of the cell with the guest at a site, less that with it at the reference, 13.4 Å from the fault's middle. A negative one means that the fault binds the guest. The record is for this charge alone, which needn't be the stable one.", "method": "r²SCAN, with plane waves and PAW, in a fixed periodic cell of 264 sites, in which the faults lie 27 Å apart and the guest 10.8 Å from its images. The learned potential PET-MAD, which knows no charge, relaxed 24 starts, with the guest or its neighbours pushed off each site. r²SCAN relaxed every atom, from each ideal site, shaken and without symmetry. The plane waves faded out smoothly about a cutoff of 510 eV, with Gaussian smearing of 0.01 eV, and energies are taken to zero width. The k-mesh was 2×2×1, shifted off Γ. The DFT code's search for lower electronic states ran on each final structure, and included magnetic ones. HSE06 and PBEsol repeated the main sites as single points on r²SCAN's structures, at 480 and 480 eV. The structures were scaled by 1.002 for PBEsol, which brings the pure host to that functional's own volume. There is no spin–orbit coupling, and no vibration or temperature. Neighbours are listed out to 2.30 Å, or to 1.22 times the nearest one's distance if that is more.", "known_errors": "No segregation energy has been checked against a measurement. Wider or longer cells moved ten guests' energies by 0.003 eV (3%) on average, and at most by 0.019. A search with about three times the starts, and harder shakes, changed one of 32 cases drawn at random by over 0.01 eV: an interstitial H, by 0.08. None of those guests had a lone pair.", "segregation_energy_on_the_site_nearest_the_fault's_middle_eV": {"r2SCAN": -0.228, "HSE06": -0.235, "PBEsol": -0.211}, "agreement": "The methods agree on the sign. They span 0.024, or 11% of their mean size.", "sites": [{"height_ang": 0.95, "segregation_energy_eV": {"r2SCAN": -0.228, "HSE06": -0.235, "PBEsol": -0.211}, "r2SCAN": {"without_the_guest": {"stacking": "cubic", "neighbours_ang": "3 Al at 1.893, 1 Al at 1.911", "bader_charge_e": -2.5}, "neighbours_ang": "3 Al at 2.186, 1 Al at 2.217", "move_off_the_site_ang": 0.05, "bader_charge_e": -2.36, "gap_on_a_mesh_that_misses_the_band_edges_eV": 4.38}}, {"height_ang": -1.55, "segregation_energy_eV": {"r2SCAN": -0.069, "HSE06": -0.076, "PBEsol": -0.063}, "r2SCAN": {"without_the_guest": {"stacking": "hexagonal", "neighbours_ang": "3 Al at 1.889, 1 Al at 1.899", "bader_charge_e": -2.5}, "neighbours_ang": "3 Al at 2.180, 1 Al at 2.219", "move_off_the_site_ang": 0.02, "bader_charge_e": -2.36, "gap_on_a_mesh_that_misses_the_band_edges_eV": 4.23}}, {"height_ang": 3.45, "segregation_energy_eV": {"r2SCAN": 0.042}, "r2SCAN": {"without_the_guest": {"stacking": "hexagonal", "neighbours_ang": "3 Al at 1.889, 1 Al at 1.898", "bader_charge_e": -2.5}, "neighbours_ang": "3 Al at 2.180, 1 Al at 2.202", "move_off_the_site_ang": 0.0, "bader_charge_e": -2.38, "gap_on_a_mesh_that_misses_the_band_edges_eV": 4.64}}, {"height_ang": -4.04, "segregation_energy_eV": {"r2SCAN": 0.003}, "r2SCAN": {"without_the_guest": {"stacking": "hexagonal", "neighbours_ang": "3 Al at 1.889, 1 Al at 1.898", "bader_charge_e": -2.5}, "neighbours_ang": "3 Al at 2.181, 1 Al at 2.217", "move_off_the_site_ang": 0.03, "bader_charge_e": -2.37, "gap_on_a_mesh_that_misses_the_band_edges_eV": 4.44}}, {"height_ang": -11.52, "segregation_energy_eV": {"r2SCAN": 0.0}, "r2SCAN": {"without_the_guest": {"stacking": "hexagonal", "neighbours_ang": "3 Al at 1.889, 1 Al at 1.898", "bader_charge_e": -2.5}, "neighbours_ang": "3 Al at 2.181, 1 Al at 2.217", "move_off_the_site_ang": 0.03, "bader_charge_e": -2.37, "gap_on_a_mesh_that_misses_the_band_edges_eV": 4.58}}, {"height_ang": 13.41, "role": "the reference", "stands_at_eV": 0.0, "r2SCAN": {"without_the_guest": {"stacking": "hexagonal", "neighbours_ang": "3 Al at 1.889, 1 Al at 1.898", "bader_charge_e": -2.5}, "neighbours_ang": "3 Al at 2.181, 1 Al at 2.217", "move_off_the_site_ang": 0.03, "bader_charge_e": -2.37, "gap_on_a_mesh_that_misses_the_band_edges_eV": 4.62}}], "change_in_the_fault's_energy_for_each_percent_of_those_sites_mJ_per_m2": {"about": "It's an estimate for dilute guests spread at random, with no segregation. One part sums the energies on the 4 atomic planes of N nearest the fault, and is uncertain by about 0.4, from the reference alone. The other is from the fault's own stress, as each per cent changes the lattice by +0.246%, taken as alike along all axes.", "r2SCAN": -1.2, "its_parts": {"from_the_sites": -4.8, "from_the_lattice": 3.7}}, "relaxation_volume_at_the_reference_from_the_cell's_pressure_r2SCAN_ang3": 15.4, "clean_fault_r2SCAN": {"energy_mJ_per_m2": 105, "expansion_along_the_normal_ang": 0.036, "volume_for_each_site_ang3": 10.42}, "perfect_crystal_r2SCAN": {"space_group": "P6_3mc (186)", "unstrained_cell_to_which_the_indices_refer": {"a_ang": 3.107, "b_ang": 3.107, "c_ang": 4.979, "alpha": 90.0, "beta": 90.0, "gamma": 120.0}, "bulk_modulus_at_fixed_shape_and_sites_GPa": 211, "unstrained_gap_eV": 4.91}, "structures_r2SCAN": {"about": "The atoms are those nearest the guest, in Å from it, with z along the fault's normal.", "cell_ang": [[9.321, -5.382, 0.0], [0.0, 10.763, 0.0], [-1.554, 0.897, 27.42]], "at_a_height_of_0.95_ang": ["P 0.000 0.000 0.000", "Al -1.780 1.028 0.743", "Al 1.780 1.028 0.743", "Al 0.000 -2.056 0.743", "Al 0.000 0.000 -2.217", "Al 0.000 0.000 3.091", "N 0.000 1.851 -2.541", "N -1.603 -0.926 -2.541", "N 1.603 -0.926 -2.541", "N 1.600 2.761 0.054", "N 3.191 0.005 0.054", "N -1.591 -2.766 0.054", "N 1.591 -2.766 0.054", "N -3.191 0.005 0.054", "N -1.600 2.761 0.054", "N 0.000 -1.853 2.618", "N -1.605 0.926 2.618", "N 1.605 0.926 2.618"], "at_the_reference": ["P 0.000 0.000 0.000", "Al -1.780 -1.028 0.729", "Al 0.000 2.056 0.729", "Al 1.780 -1.028 0.729", "Al 0.000 0.000 -2.217", "Al 0.000 0.000 3.070", "N 1.600 -0.924 -2.561", "N -1.600 -0.924 -2.561", "N 0.000 1.848 -2.561", "N 1.580 2.768 0.031", "N 3.187 -0.015 0.031", "N -1.607 -2.752 0.031", "N 1.607 -2.752 0.031", "N -3.187 -0.015 0.031", "N -1.580 2.768 0.031", "N 0.000 1.853 2.599", "N -1.605 -0.927 2.599", "N 1.605 -0.927 2.599"]}, "run_times": ["r²SCAN relaxation of the perfect crystal, in the DFT code (4 atoms): 10 s on 8 vCPUs (AMD EPYC).", "r²SCAN relaxation of a fault, with single points of it and of the perfect crystal, in the DFT code (22 atoms): 43 s on 16 vCPUs (AMD EPYC).", "a search of a guest's sites and forms on the learned potential PET-MAD (264 atoms): 145 s on 16 vCPUs (Intel Xeon).", "r²SCAN runs of the wide cell without a guest, in the DFT code, 2 runs (264 atoms): 22 to 72 s each on 16 vCPUs (AMD EPYC).", "r²SCAN relaxation and single point of a guest at one site, in the DFT code, 6 runs (264 atoms): 201 to 354 s each on 16 vCPUs (AMD EPYC, Intel Xeon, Intel Xeon 6975P-C).", "HSE06 single points on r²SCAN's structures, in the DFT code (264 atoms): 47 s on one H100.", "PBEsol search for the perfect crystal's volume, in the DFT code (4 atoms): 4 s on 8 vCPUs (AMD EPYC).", "PBEsol single points on r²SCAN's structures, in the DFT code, 3 runs (264 atoms): 133 to 208 s each on 16 vCPUs (Intel Xeon 6975P-C, Intel Xeon Platinum 8488C)."]}